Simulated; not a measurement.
{"series": "Thermal ALD from Ir(acac)(CO)2 and H2O", "what_changes": "the film or its face", "about": "These values are gathered from the members' own records, and the series may have further members that aren't given here. A pair of members is compared in the methods that have both. The methods disagree on it if two put it in opposite orders, each by more than any stated margin, and it's otherwise too close to tell if one is within that margin. Signs are counted likewise. A percentage is null where the mean size is within the margin. Agreement between methods doesn't show that they're right.", "quantities": [{"quantity": "the lowest temperature at which the film grows, limited or not, in K", "methods_and_checks": ["Our own mean-field simulations of thermal ALD on one face of the film, every 25 °C from 50 to 650 °C, with rate constants from plane-wave DFT: rev-vdW-DF2's structures and vibrations, and each functional's single points. Doses are 10 Pa of the precursor for 2 s and 100 Pa of each co-reactant for 10 s. optB88-vdW is close kin to rev-vdW-DF2, and RPBE has no dispersion, which can give a molecule a false barrier to landing. The model has only the film's own surface and buries free carbon only where a quantity says so, so it can miss the decomposition that ends a real window. It assumes that by-products never return, so that an uphill cycle can run, that a dose of Si or B limits itself, and that just one layer of a compound film can react in a cycle, and mixes freely. It also assumes that H and a co-reactant's own species don't crowd the precursor's, though in DFT's layers they do. Many windows rest on that, so a note gives rev-vdW-DF2's value with shared crowding where it differs. Each cycle has its own list of steps, whose choice can change a carbon-bearing precursor's growth hundreds of times, and decide whether there is any. A full layer can jam, since a step's products need their whole size in it, which can give a false lack of growth. Growth can be very sensitive to those sizes: making one residue 7% smaller cut one cycle's a hundredfold, and giving fragments that differ only in H their own sizes, in place of one, moved some onsets by over 200 K, in several functionals alike. Growth counts as the film's where it's near its composition, the precursor doesn't go on depositing with its residues, and no one foreign solid stays favoured, with over one atom a nm² of its foreign elements on the face, through all the doses (in unlimited growth, the precursor's) of the last cycle, or of most of the last ones where they swing. One usually is after some dose, so a real film may be impure. Growth doesn't count as self-limited where a longer dose of the precursor, or of a co-reactant with Al or Zn, was found to raise the deposit steeply, to several layers. All four functionals put every checked deposition from a halide, a carbonyl or RuO4 too far uphill, by about half of its enthalpy's mean size, so a lack of growth, or etching, may be false even where they agree. This model missed our pass mark against published processes (70% of each outcome right, and temperatures within 50 K, better than guessing their median and 75% in order). So did an earlier version, whose cases guided its changes. It ran at its own doses, on flat faces, and is fitted to no case, but wasn't built blind to any. Growth counted, self-limited or not, at any temperature that the paper tried, unless one foreign solid stayed favoured. The figures are rev-vdW-DF2's. Its new cases are too few for a pass. Of 6 processes that grew the metal, it grew it in 3, but all of those are just old cases with one more dose. In 6 that grew an oxide or a nitride, it grew no metal, but nothing else either. For 7 precursors, its temperatures of decomposition were a mean 219 K from the published ones (42% of the absolute temperature; +162 K with its sign), or 120 K (23%; +40 K) if their carbon can become graphite, against 85 K for guessing their median. Many of the published ones are only upper bounds, and one is disputed. On the old cases, which are no test of the changes, it grew the metal in 19 of the 24 that did (RPBE in 4, and rev-vdW-DF2 in 2 if every adsorbate crowds every other), and wrongly in 3 of the 11 that didn't. It was off by 78 K (16%; +58 K) in 18 lowest reported temperatures of growth, against 47 K for guessing, and by 267 K (50%; +255 K) in 8 of decomposition, or 126 K (24%; +37 K) with graphite, against 86 K. Temperatures outside 50 to 650 °C count as those ends, and without graphite 9 of the 15 precursors didn't decompose below 650 °C. Most of the processes that grew the metal burn the ligands of Ru, Rh or Ir, and none confirms the model's growth from a chloride, or of a silicide or an aluminide. The model also missed our pass mark on published processes for Co, Cu, Ni, Pt, W and four nitrides, with no silicide or aluminide among them. They were listed beforehand, but the model was then changed after runs on closely related cycles, and a few weren't calculated. In rev-vdW-DF2 it grew the metal in 13 of 15 that did (7 if every adsorbate crowds every other, and 4 in RPBE), though two of those were only a Cu precursor's own decomposition. The count stayed at 13 until more of nitrogen's steps were added, which made it 14, but that came after these results had been seen, so the gain is no test. It grew the metal in just 2 of 12 more that had been set aside as poorer tests. It grew a conducting nitride in 2 of 10 that did, and only from 450 °C. Of 28 that gave an oxide, another nitride or nothing, it wrongly grew the conductor in 11 (4 with that crowding), and nothing in 14. With O₂ or O₃ as the only co-reactant, all 12 processes of Co, Cu, Ni and W really gave oxides, but it gave the metal in 7. It was off by a mean 122 K (23% of the absolute temperature; +89 K with its sign) in 11 lowest reported temperatures of growth, most of all on the nitrides, against 79 K for guessing their median. In 11 temperatures of decomposition, many only bounds and none on Cu or Ni, it was off by 264 K (51%; +264 K), or 135 K (26%; +84 K) with graphite, against 66 K. Those figures count as 650 °C the 2 that didn't grow below that, and the 7 that didn't decompose (1 with graphite)."], "members": [{"member": "Ir(100)", "note": "With shared crowding, 898 K. The cycles already deposit from 348 K in r²SCAN+rVV10 (solid C), and only the favouring of that solid keeps this from counting. How much of it would form wasn't calculated. At 275 °C rev-vdW-DF2 favours solid C after Ir(acac)(CO)2, by 1.15 eV an atom. The model keeps such atoms on top, for another dose to remove, so a real film may be less pure, or that solid. The precursor's carbon has no sink in the model's main runs, so any that stays shuts the face, and limits the growth by assumption. A lack of deposition by the precursor alone, or a window's upper end, is therefore no sign that it's stable. In the other limit, if its carbon can also become graphite with no barrier, which may be too easy, the precursor alone first goes on depositing at 175 °C in rev-vdW-DF2. Only bare C atoms and chains become graphite, so any other fragments can jam the face, and delay that by over 100 K.", "rev-vdW-DF2": 423.0, "r²SCAN+rVV10": 373.0, "optB88-vdW": 448.0, "RPBE": 473.0}, {"member": "Ir(111)", "note": "With shared crowding, none. The cycles already deposit from 423 K in rev-vdW-DF2 (solid C), 423 K in r²SCAN+rVV10 (solid C) and 398 K in optB88-vdW (solid C), and only the favouring of that solid keeps this from counting. How much of it would form wasn't calculated. At 275 °C rev-vdW-DF2 favours solid C after Ir(acac)(CO)2, by 1.16 eV an atom. The model keeps such atoms on top, for another dose to remove, so a real film may be less pure, or that solid. The precursor's carbon has no sink in the model's main runs, so any that stays shuts the face, and limits the growth by assumption. A lack of deposition by the precursor alone, or a window's upper end, is therefore no sign that it's stable. In the other limit, if its carbon can also become graphite with no barrier, which may be too easy, the precursor alone first goes on depositing at 175 °C in rev-vdW-DF2. Only bare C atoms and chains become graphite, so any other fragments can jam the face, and delay that by over 100 K.", "rev-vdW-DF2": 523.0, "r²SCAN+rVV10": 498.0, "optB88-vdW": 498.0, "RPBE": 723.0}, {"member": "Ir(211)", "note": "With shared crowding, none. The cycles already deposit from 448 K in rev-vdW-DF2 (solid C), 473 K in r²SCAN+rVV10 (solid C), 473 K in optB88-vdW (solid C) and 473 K in RPBE (solid C), and only the favouring of that solid keeps this from counting. How much of it would form wasn't calculated. At 300 °C rev-vdW-DF2 favours solid C after Ir(acac)(CO)2, by 1.12 eV an atom. The model keeps such atoms on top, for another dose to remove, so a real film may be less pure, or that solid. In the model all sites are alike, and each fragment and top has the best place that was found, so on this face every site can act as the step's edge, and the terraces have no paths of their own. As the precursor lands, a ligand already lets go of much of its hold on the metal, so its binding includes that, and its first barriers aren't those of the whole molecule. Whether a search finds such a form is partly chance, and can make similar precursors' binding differ by over 2 eV. The precursor's carbon has no sink in the model's main runs, so any that stays shuts the face, and limits the growth by assumption. A lack of deposition by the precursor alone, or a window's upper end, is therefore no sign that it's stable. In the other limit, if its carbon can also become graphite with no barrier, which may be too easy, the precursor alone first goes on depositing at 200 °C in rev-vdW-DF2. Only bare C atoms and chains become graphite, so any other fragments can jam the face, and delay that by over 100 K.", "rev-vdW-DF2": 473.0, "r²SCAN+rVV10": 523.0, "optB88-vdW": 498.0, "RPBE": 573.0}], "agreement": {"margin": 25.0, "all methods but RPBE": {"on_each_member's_sign": {"agree": 3, "disagree": 0}, "on_each_pair's_order": {"agree": 2, "disagree": 0, "too_close_to_tell": 1}}, "all methods": {"on_each_member's_sign": {"agree": 3, "disagree": 0}, "on_each_pair's_order": {"agree": 2, "disagree": 0, "too_close_to_tell": 1}}, "r²SCAN+rVV10 against rev-vdW-DF2": {"on_each_member's_sign": {"agree": 3, "disagree": 0}, "on_each_pair's_order": {"agree": 2, "disagree": 0, "too_close_to_tell": 1}, "mean_difference": -8.33, "mean_absolute_difference_as_percent_of_the_mean_size": 8.8, "mean_absolute_difference_in_changes_between_members_as_percent_of_their_mean_size": 100.0}, "optB88-vdW against rev-vdW-DF2": {"on_each_member's_sign": {"agree": 3, "disagree": 0}, "on_each_pair's_order": {"agree": 2, "disagree": 0, "too_close_to_tell": 1}, "mean_difference": 8.33, "mean_absolute_difference_as_percent_of_the_mean_size": 5.3, "mean_absolute_difference_in_changes_between_members_as_percent_of_their_mean_size": 50.0}, "RPBE against rev-vdW-DF2": {"on_each_member's_sign": {"agree": 3, "disagree": 0}, "on_each_pair's_order": {"agree": 3, "disagree": 0}, "mean_difference": 117.0, "mean_absolute_difference_as_percent_of_the_mean_size": 24.7}}}, {"quantity": "the lowest temperature at which the precursor by itself goes on depositing its metal, or a carbide, nitride, oxide or phosphide of it, in K", "methods_and_checks": ["Our own mean-field simulations of thermal ALD on one face of the film, every 25 °C from 50 to 650 °C, with rate constants from plane-wave DFT: rev-vdW-DF2's structures and vibrations, and each functional's single points. Doses are 10 Pa of the precursor for 2 s and 100 Pa of each co-reactant for 10 s. optB88-vdW is close kin to rev-vdW-DF2, and RPBE has no dispersion, which can give a molecule a false barrier to landing. The model has only the film's own surface and buries free carbon only where a quantity says so, so it can miss the decomposition that ends a real window. It assumes that by-products never return, so that an uphill cycle can run, that a dose of Si or B limits itself, and that just one layer of a compound film can react in a cycle, and mixes freely. It also assumes that H and a co-reactant's own species don't crowd the precursor's, though in DFT's layers they do. Many windows rest on that, so a note gives rev-vdW-DF2's value with shared crowding where it differs. Each cycle has its own list of steps, whose choice can change a carbon-bearing precursor's growth hundreds of times, and decide whether there is any. A full layer can jam, since a step's products need their whole size in it, which can give a false lack of growth. Growth can be very sensitive to those sizes: making one residue 7% smaller cut one cycle's a hundredfold, and giving fragments that differ only in H their own sizes, in place of one, moved some onsets by over 200 K, in several functionals alike. Growth counts as the film's where it's near its composition, the precursor doesn't go on depositing with its residues, and no one foreign solid stays favoured, with over one atom a nm² of its foreign elements on the face, through all the doses (in unlimited growth, the precursor's) of the last cycle, or of most of the last ones where they swing. One usually is after some dose, so a real film may be impure. Growth doesn't count as self-limited where a longer dose of the precursor, or of a co-reactant with Al or Zn, was found to raise the deposit steeply, to several layers. All four functionals put every checked deposition from a halide, a carbonyl or RuO4 too far uphill, by about half of its enthalpy's mean size, so a lack of growth, or etching, may be false even where they agree. This model missed our pass mark against published processes (70% of each outcome right, and temperatures within 50 K, better than guessing their median and 75% in order). So did an earlier version, whose cases guided its changes. It ran at its own doses, on flat faces, and is fitted to no case, but wasn't built blind to any. Growth counted, self-limited or not, at any temperature that the paper tried, unless one foreign solid stayed favoured. The figures are rev-vdW-DF2's. Its new cases are too few for a pass. Of 6 processes that grew the metal, it grew it in 3, but all of those are just old cases with one more dose. In 6 that grew an oxide or a nitride, it grew no metal, but nothing else either. For 7 precursors, its temperatures of decomposition were a mean 219 K from the published ones (42% of the absolute temperature; +162 K with its sign), or 120 K (23%; +40 K) if their carbon can become graphite, against 85 K for guessing their median. Many of the published ones are only upper bounds, and one is disputed. On the old cases, which are no test of the changes, it grew the metal in 19 of the 24 that did (RPBE in 4, and rev-vdW-DF2 in 2 if every adsorbate crowds every other), and wrongly in 3 of the 11 that didn't. It was off by 78 K (16%; +58 K) in 18 lowest reported temperatures of growth, against 47 K for guessing, and by 267 K (50%; +255 K) in 8 of decomposition, or 126 K (24%; +37 K) with graphite, against 86 K. Temperatures outside 50 to 650 °C count as those ends, and without graphite 9 of the 15 precursors didn't decompose below 650 °C. Most of the processes that grew the metal burn the ligands of Ru, Rh or Ir, and none confirms the model's growth from a chloride, or of a silicide or an aluminide. The model also missed our pass mark on published processes for Co, Cu, Ni, Pt, W and four nitrides, with no silicide or aluminide among them. They were listed beforehand, but the model was then changed after runs on closely related cycles, and a few weren't calculated. In rev-vdW-DF2 it grew the metal in 13 of 15 that did (7 if every adsorbate crowds every other, and 4 in RPBE), though two of those were only a Cu precursor's own decomposition. The count stayed at 13 until more of nitrogen's steps were added, which made it 14, but that came after these results had been seen, so the gain is no test. It grew the metal in just 2 of 12 more that had been set aside as poorer tests. It grew a conducting nitride in 2 of 10 that did, and only from 450 °C. Of 28 that gave an oxide, another nitride or nothing, it wrongly grew the conductor in 11 (4 with that crowding), and nothing in 14. With O₂ or O₃ as the only co-reactant, all 12 processes of Co, Cu, Ni and W really gave oxides, but it gave the metal in 7. It was off by a mean 122 K (23% of the absolute temperature; +89 K with its sign) in 11 lowest reported temperatures of growth, most of all on the nitrides, against 79 K for guessing their median. In 11 temperatures of decomposition, many only bounds and none on Cu or Ni, it was off by 264 K (51%; +264 K), or 135 K (26%; +84 K) with graphite, against 66 K. Those figures count as 650 °C the 2 that didn't grow below that, and the 7 that didn't decompose (1 with graphite)."], "members": [{"member": "Ir(100)", "note": "No temperature can be given in rev-vdW-DF2, r²SCAN+rVV10, optB88-vdW and RPBE. The precursor's carbon has no sink in the model's main runs, so any that stays shuts the face, and limits the growth by assumption. A lack of deposition by the precursor alone, or a window's upper end, is therefore no sign that it's stable. In the other limit, if its carbon can also become graphite with no barrier, which may be too easy, the precursor alone first goes on depositing at 175 °C in rev-vdW-DF2. Only bare C atoms and chains become graphite, so any other fragments can jam the face, and delay that by over 100 K."}, {"member": "Ir(111)", "note": "No temperature can be given in RPBE. The precursor's carbon has no sink in the model's main runs, so any that stays shuts the face, and limits the growth by assumption. A lack of deposition by the precursor alone, or a window's upper end, is therefore no sign that it's stable. In the other limit, if its carbon can also become graphite with no barrier, which may be too easy, the precursor alone first goes on depositing at 175 °C in rev-vdW-DF2. Only bare C atoms and chains become graphite, so any other fragments can jam the face, and delay that by over 100 K.", "rev-vdW-DF2": 573.0, "r²SCAN+rVV10": 598.0, "optB88-vdW": 573.0}, {"member": "Ir(211)", "note": "No temperature can be given in RPBE. With shared crowding, 648 K. In the model all sites are alike, and each fragment and top has the best place that was found, so on this face every site can act as the step's edge, and the terraces have no paths of their own. As the precursor lands, a ligand already lets go of much of its hold on the metal, so its binding includes that, and its first barriers aren't those of the whole molecule. Whether a search finds such a form is partly chance, and can make similar precursors' binding differ by over 2 eV. The precursor's carbon has no sink in the model's main runs, so any that stays shuts the face, and limits the growth by assumption. A lack of deposition by the precursor alone, or a window's upper end, is therefore no sign that it's stable. In the other limit, if its carbon can also become graphite with no barrier, which may be too easy, the precursor alone first goes on depositing at 200 °C in rev-vdW-DF2. Only bare C atoms and chains become graphite, so any other fragments can jam the face, and delay that by over 100 K.", "rev-vdW-DF2": 898.0, "r²SCAN+rVV10": 823.0, "optB88-vdW": 523.0}], "agreement": {"margin": 25.0, "all methods": {"on_each_member's_sign": {"agree": 2, "disagree": 0}, "on_each_pair's_order": {"agree": 0, "disagree": 1}}, "r²SCAN+rVV10 against rev-vdW-DF2": {"on_each_member's_sign": {"agree": 2, "disagree": 0}, "on_each_pair's_order": {"agree": 1, "disagree": 0}, "mean_difference": -25.0, "mean_absolute_difference_as_percent_of_the_mean_size": 6.8, "mean_absolute_difference_in_changes_between_members_as_percent_of_their_mean_size": 30.8}, "optB88-vdW against rev-vdW-DF2": {"on_each_member's_sign": {"agree": 2, "disagree": 0}, "on_each_pair's_order": {"agree": 0, "disagree": 1}, "mean_difference": -188.0, "mean_absolute_difference_as_percent_of_the_mean_size": 25.5, "mean_absolute_difference_in_changes_between_members_as_percent_of_their_mean_size": 115.4}}}, {"quantity": "the lowest temperature at which one dose of the precursor by itself leaves a C atom a nm² in broken ligands, in K", "methods_and_checks": ["Our own mean-field simulations of thermal ALD on one face of the film, every 25 °C from 50 to 650 °C, with rate constants from plane-wave DFT: rev-vdW-DF2's structures and vibrations, and each functional's single points. Doses are 10 Pa of the precursor for 2 s and 100 Pa of each co-reactant for 10 s. optB88-vdW is close kin to rev-vdW-DF2, and RPBE has no dispersion, which can give a molecule a false barrier to landing. The model has only the film's own surface and buries free carbon only where a quantity says so, so it can miss the decomposition that ends a real window. It assumes that by-products never return, so that an uphill cycle can run, that a dose of Si or B limits itself, and that just one layer of a compound film can react in a cycle, and mixes freely. It also assumes that H and a co-reactant's own species don't crowd the precursor's, though in DFT's layers they do. Many windows rest on that, so a note gives rev-vdW-DF2's value with shared crowding where it differs. Each cycle has its own list of steps, whose choice can change a carbon-bearing precursor's growth hundreds of times, and decide whether there is any. A full layer can jam, since a step's products need their whole size in it, which can give a false lack of growth. Growth can be very sensitive to those sizes: making one residue 7% smaller cut one cycle's a hundredfold, and giving fragments that differ only in H their own sizes, in place of one, moved some onsets by over 200 K, in several functionals alike. Growth counts as the film's where it's near its composition, the precursor doesn't go on depositing with its residues, and no one foreign solid stays favoured, with over one atom a nm² of its foreign elements on the face, through all the doses (in unlimited growth, the precursor's) of the last cycle, or of most of the last ones where they swing. One usually is after some dose, so a real film may be impure. Growth doesn't count as self-limited where a longer dose of the precursor, or of a co-reactant with Al or Zn, was found to raise the deposit steeply, to several layers. All four functionals put every checked deposition from a halide, a carbonyl or RuO4 too far uphill, by about half of its enthalpy's mean size, so a lack of growth, or etching, may be false even where they agree. This model missed our pass mark against published processes (70% of each outcome right, and temperatures within 50 K, better than guessing their median and 75% in order). So did an earlier version, whose cases guided its changes. It ran at its own doses, on flat faces, and is fitted to no case, but wasn't built blind to any. Growth counted, self-limited or not, at any temperature that the paper tried, unless one foreign solid stayed favoured. The figures are rev-vdW-DF2's. Its new cases are too few for a pass. Of 6 processes that grew the metal, it grew it in 3, but all of those are just old cases with one more dose. In 6 that grew an oxide or a nitride, it grew no metal, but nothing else either. For 7 precursors, its temperatures of decomposition were a mean 219 K from the published ones (42% of the absolute temperature; +162 K with its sign), or 120 K (23%; +40 K) if their carbon can become graphite, against 85 K for guessing their median. Many of the published ones are only upper bounds, and one is disputed. On the old cases, which are no test of the changes, it grew the metal in 19 of the 24 that did (RPBE in 4, and rev-vdW-DF2 in 2 if every adsorbate crowds every other), and wrongly in 3 of the 11 that didn't. It was off by 78 K (16%; +58 K) in 18 lowest reported temperatures of growth, against 47 K for guessing, and by 267 K (50%; +255 K) in 8 of decomposition, or 126 K (24%; +37 K) with graphite, against 86 K. Temperatures outside 50 to 650 °C count as those ends, and without graphite 9 of the 15 precursors didn't decompose below 650 °C. Most of the processes that grew the metal burn the ligands of Ru, Rh or Ir, and none confirms the model's growth from a chloride, or of a silicide or an aluminide. The model also missed our pass mark on published processes for Co, Cu, Ni, Pt, W and four nitrides, with no silicide or aluminide among them. They were listed beforehand, but the model was then changed after runs on closely related cycles, and a few weren't calculated. In rev-vdW-DF2 it grew the metal in 13 of 15 that did (7 if every adsorbate crowds every other, and 4 in RPBE), though two of those were only a Cu precursor's own decomposition. The count stayed at 13 until more of nitrogen's steps were added, which made it 14, but that came after these results had been seen, so the gain is no test. It grew the metal in just 2 of 12 more that had been set aside as poorer tests. It grew a conducting nitride in 2 of 10 that did, and only from 450 °C. Of 28 that gave an oxide, another nitride or nothing, it wrongly grew the conductor in 11 (4 with that crowding), and nothing in 14. With O₂ or O₃ as the only co-reactant, all 12 processes of Co, Cu, Ni and W really gave oxides, but it gave the metal in 7. It was off by a mean 122 K (23% of the absolute temperature; +89 K with its sign) in 11 lowest reported temperatures of growth, most of all on the nitrides, against 79 K for guessing their median. In 11 temperatures of decomposition, many only bounds and none on Cu or Ni, it was off by 264 K (51%; +264 K), or 135 K (26%; +84 K) with graphite, against 66 K. Those figures count as 650 °C the 2 that didn't grow below that, and the 7 that didn't decompose (1 with graphite)."], "members": [{"member": "Ir(100)", "note": "Perhaps lower in rev-vdW-DF2, r²SCAN+rVV10, optB88-vdW and RPBE. The precursor's carbon has no sink in the model's main runs, so any that stays shuts the face, and limits the growth by assumption. A lack of deposition by the precursor alone, or a window's upper end, is therefore no sign that it's stable. In the other limit, if its carbon can also become graphite with no barrier, which may be too easy, the precursor alone first goes on depositing at 175 °C in rev-vdW-DF2. Only bare C atoms and chains become graphite, so any other fragments can jam the face, and delay that by over 100 K.", "rev-vdW-DF2": 323.0, "r²SCAN+rVV10": 323.0, "optB88-vdW": 323.0, "RPBE": 323.0}, {"member": "Ir(111)", "note": "None up to 923 K in RPBE. Perhaps lower in rev-vdW-DF2, r²SCAN+rVV10 and optB88-vdW. The precursor's carbon has no sink in the model's main runs, so any that stays shuts the face, and limits the growth by assumption. A lack of deposition by the precursor alone, or a window's upper end, is therefore no sign that it's stable. In the other limit, if its carbon can also become graphite with no barrier, which may be too easy, the precursor alone first goes on depositing at 175 °C in rev-vdW-DF2. Only bare C atoms and chains become graphite, so any other fragments can jam the face, and delay that by over 100 K.", "rev-vdW-DF2": 323.0, "r²SCAN+rVV10": 323.0, "optB88-vdW": 323.0}, {"member": "Ir(211)", "note": "Perhaps lower in rev-vdW-DF2, r²SCAN+rVV10, optB88-vdW and RPBE. In the model all sites are alike, and each fragment and top has the best place that was found, so on this face every site can act as the step's edge, and the terraces have no paths of their own. As the precursor lands, a ligand already lets go of much of its hold on the metal, so its binding includes that, and its first barriers aren't those of the whole molecule. Whether a search finds such a form is partly chance, and can make similar precursors' binding differ by over 2 eV. The precursor's carbon has no sink in the model's main runs, so any that stays shuts the face, and limits the growth by assumption. A lack of deposition by the precursor alone, or a window's upper end, is therefore no sign that it's stable. In the other limit, if its carbon can also become graphite with no barrier, which may be too easy, the precursor alone first goes on depositing at 200 °C in rev-vdW-DF2. Only bare C atoms and chains become graphite, so any other fragments can jam the face, and delay that by over 100 K.", "rev-vdW-DF2": 323.0, "r²SCAN+rVV10": 323.0, "optB88-vdW": 323.0, "RPBE": 323.0}], "agreement": {"margin": 25.0, "all methods but RPBE": {"on_each_member's_sign": {"agree": 3, "disagree": 0}, "on_each_pair's_order": {"agree": 0, "disagree": 0, "too_close_to_tell": 3}}, "all methods": {"on_each_member's_sign": {"agree": 3, "disagree": 0}, "on_each_pair's_order": {"agree": 0, "disagree": 0, "too_close_to_tell": 3}}, "r²SCAN+rVV10 against rev-vdW-DF2": {"on_each_member's_sign": {"agree": 3, "disagree": 0}, "on_each_pair's_order": {"agree": 0, "disagree": 0, "too_close_to_tell": 3}, "mean_difference": 0.0, "mean_absolute_difference_as_percent_of_the_mean_size": 0.0, "mean_absolute_difference_in_changes_between_members_as_percent_of_their_mean_size": null}, "optB88-vdW against rev-vdW-DF2": {"on_each_member's_sign": {"agree": 3, "disagree": 0}, "on_each_pair's_order": {"agree": 0, "disagree": 0, "too_close_to_tell": 3}, "mean_difference": 0.0, "mean_absolute_difference_as_percent_of_the_mean_size": 0.0, "mean_absolute_difference_in_changes_between_members_as_percent_of_their_mean_size": null}, "RPBE against rev-vdW-DF2": {"on_each_member's_sign": {"agree": 2, "disagree": 0}, "on_each_pair's_order": {"agree": 0, "disagree": 0, "too_close_to_tell": 1}, "mean_difference": 0.0, "mean_absolute_difference_as_percent_of_the_mean_size": 0.0, "mean_absolute_difference_in_changes_between_members_as_percent_of_their_mean_size": null}}}, {"quantity": "the lowest temperature at which the precursor by itself goes on depositing if its carbon can also become graphite with no barrier, in K", "methods_and_checks": ["Our own mean-field simulations of thermal ALD on one face of the film, every 25 °C from 50 to 650 °C, with rate constants from plane-wave DFT: rev-vdW-DF2's structures and vibrations, and each functional's single points. Doses are 10 Pa of the precursor for 2 s and 100 Pa of each co-reactant for 10 s. optB88-vdW is close kin to rev-vdW-DF2, and RPBE has no dispersion, which can give a molecule a false barrier to landing. The model has only the film's own surface and buries free carbon only where a quantity says so, so it can miss the decomposition that ends a real window. It assumes that by-products never return, so that an uphill cycle can run, that a dose of Si or B limits itself, and that just one layer of a compound film can react in a cycle, and mixes freely. It also assumes that H and a co-reactant's own species don't crowd the precursor's, though in DFT's layers they do. Many windows rest on that, so a note gives rev-vdW-DF2's value with shared crowding where it differs. Each cycle has its own list of steps, whose choice can change a carbon-bearing precursor's growth hundreds of times, and decide whether there is any. A full layer can jam, since a step's products need their whole size in it, which can give a false lack of growth. Growth can be very sensitive to those sizes: making one residue 7% smaller cut one cycle's a hundredfold, and giving fragments that differ only in H their own sizes, in place of one, moved some onsets by over 200 K, in several functionals alike. Growth counts as the film's where it's near its composition, the precursor doesn't go on depositing with its residues, and no one foreign solid stays favoured, with over one atom a nm² of its foreign elements on the face, through all the doses (in unlimited growth, the precursor's) of the last cycle, or of most of the last ones where they swing. One usually is after some dose, so a real film may be impure. Growth doesn't count as self-limited where a longer dose of the precursor, or of a co-reactant with Al or Zn, was found to raise the deposit steeply, to several layers. All four functionals put every checked deposition from a halide, a carbonyl or RuO4 too far uphill, by about half of its enthalpy's mean size, so a lack of growth, or etching, may be false even where they agree. This model missed our pass mark against published processes (70% of each outcome right, and temperatures within 50 K, better than guessing their median and 75% in order). So did an earlier version, whose cases guided its changes. It ran at its own doses, on flat faces, and is fitted to no case, but wasn't built blind to any. Growth counted, self-limited or not, at any temperature that the paper tried, unless one foreign solid stayed favoured. The figures are rev-vdW-DF2's. Its new cases are too few for a pass. Of 6 processes that grew the metal, it grew it in 3, but all of those are just old cases with one more dose. In 6 that grew an oxide or a nitride, it grew no metal, but nothing else either. For 7 precursors, its temperatures of decomposition were a mean 219 K from the published ones (42% of the absolute temperature; +162 K with its sign), or 120 K (23%; +40 K) if their carbon can become graphite, against 85 K for guessing their median. Many of the published ones are only upper bounds, and one is disputed. On the old cases, which are no test of the changes, it grew the metal in 19 of the 24 that did (RPBE in 4, and rev-vdW-DF2 in 2 if every adsorbate crowds every other), and wrongly in 3 of the 11 that didn't. It was off by 78 K (16%; +58 K) in 18 lowest reported temperatures of growth, against 47 K for guessing, and by 267 K (50%; +255 K) in 8 of decomposition, or 126 K (24%; +37 K) with graphite, against 86 K. Temperatures outside 50 to 650 °C count as those ends, and without graphite 9 of the 15 precursors didn't decompose below 650 °C. Most of the processes that grew the metal burn the ligands of Ru, Rh or Ir, and none confirms the model's growth from a chloride, or of a silicide or an aluminide. The model also missed our pass mark on published processes for Co, Cu, Ni, Pt, W and four nitrides, with no silicide or aluminide among them. They were listed beforehand, but the model was then changed after runs on closely related cycles, and a few weren't calculated. In rev-vdW-DF2 it grew the metal in 13 of 15 that did (7 if every adsorbate crowds every other, and 4 in RPBE), though two of those were only a Cu precursor's own decomposition. The count stayed at 13 until more of nitrogen's steps were added, which made it 14, but that came after these results had been seen, so the gain is no test. It grew the metal in just 2 of 12 more that had been set aside as poorer tests. It grew a conducting nitride in 2 of 10 that did, and only from 450 °C. Of 28 that gave an oxide, another nitride or nothing, it wrongly grew the conductor in 11 (4 with that crowding), and nothing in 14. With O₂ or O₃ as the only co-reactant, all 12 processes of Co, Cu, Ni and W really gave oxides, but it gave the metal in 7. It was off by a mean 122 K (23% of the absolute temperature; +89 K with its sign) in 11 lowest reported temperatures of growth, most of all on the nitrides, against 79 K for guessing their median. In 11 temperatures of decomposition, many only bounds and none on Cu or Ni, it was off by 264 K (51%; +264 K), or 135 K (26%; +84 K) with graphite, against 66 K. Those figures count as 650 °C the 2 that didn't grow below that, and the 7 that didn't decompose (1 with graphite)."], "members": [{"member": "Ir(100)", "note": "With shared crowding, 473 K. The precursor's carbon has no sink in the model's main runs, so any that stays shuts the face, and limits the growth by assumption. A lack of deposition by the precursor alone, or a window's upper end, is therefore no sign that it's stable. In the other limit, if its carbon can also become graphite with no barrier, which may be too easy, the precursor alone first goes on depositing at 175 °C in rev-vdW-DF2. Only bare C atoms and chains become graphite, so any other fragments can jam the face, and delay that by over 100 K.", "rev-vdW-DF2": 448.0, "r²SCAN+rVV10": 448.0, "optB88-vdW": 473.0, "RPBE": 448.0}, {"member": "Ir(111)", "note": "The precursor's carbon has no sink in the model's main runs, so any that stays shuts the face, and limits the growth by assumption. A lack of deposition by the precursor alone, or a window's upper end, is therefore no sign that it's stable. In the other limit, if its carbon can also become graphite with no barrier, which may be too easy, the precursor alone first goes on depositing at 175 °C in rev-vdW-DF2. Only bare C atoms and chains become graphite, so any other fragments can jam the face, and delay that by over 100 K.", "rev-vdW-DF2": 448.0, "r²SCAN+rVV10": 473.0, "optB88-vdW": 448.0, "RPBE": 523.0}, {"member": "Ir(211)", "note": "In the model all sites are alike, and each fragment and top has the best place that was found, so on this face every site can act as the step's edge, and the terraces have no paths of their own. As the precursor lands, a ligand already lets go of much of its hold on the metal, so its binding includes that, and its first barriers aren't those of the whole molecule. Whether a search finds such a form is partly chance, and can make similar precursors' binding differ by over 2 eV. The precursor's carbon has no sink in the model's main runs, so any that stays shuts the face, and limits the growth by assumption. A lack of deposition by the precursor alone, or a window's upper end, is therefore no sign that it's stable. In the other limit, if its carbon can also become graphite with no barrier, which may be too easy, the precursor alone first goes on depositing at 200 °C in rev-vdW-DF2. Only bare C atoms and chains become graphite, so any other fragments can jam the face, and delay that by over 100 K.", "rev-vdW-DF2": 473.0, "r²SCAN+rVV10": 498.0, "optB88-vdW": 498.0, "RPBE": 448.0}], "agreement": {"margin": 25.0, "all methods but RPBE": {"on_each_member's_sign": {"agree": 3, "disagree": 0}, "on_each_pair's_order": {"agree": 0, "disagree": 0, "too_close_to_tell": 3}}, "all methods": {"on_each_member's_sign": {"agree": 3, "disagree": 0}, "on_each_pair's_order": {"agree": 0, "disagree": 1, "too_close_to_tell": 2}}, "r²SCAN+rVV10 against rev-vdW-DF2": {"on_each_member's_sign": {"agree": 3, "disagree": 0}, "on_each_pair's_order": {"agree": 0, "disagree": 0, "too_close_to_tell": 3}, "mean_difference": 16.7, "mean_absolute_difference_as_percent_of_the_mean_size": 3.7, "mean_absolute_difference_in_changes_between_members_as_percent_of_their_mean_size": null}, "optB88-vdW against rev-vdW-DF2": {"on_each_member's_sign": {"agree": 3, "disagree": 0}, "on_each_pair's_order": {"agree": 0, "disagree": 0, "too_close_to_tell": 3}, "mean_difference": 16.7, "mean_absolute_difference_as_percent_of_the_mean_size": 3.7, "mean_absolute_difference_in_changes_between_members_as_percent_of_their_mean_size": null}, "RPBE against rev-vdW-DF2": {"on_each_member's_sign": {"agree": 3, "disagree": 0}, "on_each_pair's_order": {"agree": 0, "disagree": 0, "too_close_to_tell": 3}, "mean_difference": 16.7, "mean_absolute_difference_as_percent_of_the_mean_size": 7.3, "mean_absolute_difference_in_changes_between_members_as_percent_of_their_mean_size": null}}}, {"quantity": "the width of the film's window of self-limited growth up to 400 °C, in K (25 for each temperature in it)", "methods_and_checks": ["Our own mean-field simulations of thermal ALD on one face of the film, every 25 °C from 50 to 650 °C, with rate constants from plane-wave DFT: rev-vdW-DF2's structures and vibrations, and each functional's single points. Doses are 10 Pa of the precursor for 2 s and 100 Pa of each co-reactant for 10 s. optB88-vdW is close kin to rev-vdW-DF2, and RPBE has no dispersion, which can give a molecule a false barrier to landing. The model has only the film's own surface and buries free carbon only where a quantity says so, so it can miss the decomposition that ends a real window. It assumes that by-products never return, so that an uphill cycle can run, that a dose of Si or B limits itself, and that just one layer of a compound film can react in a cycle, and mixes freely. It also assumes that H and a co-reactant's own species don't crowd the precursor's, though in DFT's layers they do. Many windows rest on that, so a note gives rev-vdW-DF2's value with shared crowding where it differs. Each cycle has its own list of steps, whose choice can change a carbon-bearing precursor's growth hundreds of times, and decide whether there is any. A full layer can jam, since a step's products need their whole size in it, which can give a false lack of growth. Growth can be very sensitive to those sizes: making one residue 7% smaller cut one cycle's a hundredfold, and giving fragments that differ only in H their own sizes, in place of one, moved some onsets by over 200 K, in several functionals alike. Growth counts as the film's where it's near its composition, the precursor doesn't go on depositing with its residues, and no one foreign solid stays favoured, with over one atom a nm² of its foreign elements on the face, through all the doses (in unlimited growth, the precursor's) of the last cycle, or of most of the last ones where they swing. One usually is after some dose, so a real film may be impure. Growth doesn't count as self-limited where a longer dose of the precursor, or of a co-reactant with Al or Zn, was found to raise the deposit steeply, to several layers. All four functionals put every checked deposition from a halide, a carbonyl or RuO4 too far uphill, by about half of its enthalpy's mean size, so a lack of growth, or etching, may be false even where they agree. This model missed our pass mark against published processes (70% of each outcome right, and temperatures within 50 K, better than guessing their median and 75% in order). So did an earlier version, whose cases guided its changes. It ran at its own doses, on flat faces, and is fitted to no case, but wasn't built blind to any. Growth counted, self-limited or not, at any temperature that the paper tried, unless one foreign solid stayed favoured. The figures are rev-vdW-DF2's. Its new cases are too few for a pass. Of 6 processes that grew the metal, it grew it in 3, but all of those are just old cases with one more dose. In 6 that grew an oxide or a nitride, it grew no metal, but nothing else either. For 7 precursors, its temperatures of decomposition were a mean 219 K from the published ones (42% of the absolute temperature; +162 K with its sign), or 120 K (23%; +40 K) if their carbon can become graphite, against 85 K for guessing their median. Many of the published ones are only upper bounds, and one is disputed. On the old cases, which are no test of the changes, it grew the metal in 19 of the 24 that did (RPBE in 4, and rev-vdW-DF2 in 2 if every adsorbate crowds every other), and wrongly in 3 of the 11 that didn't. It was off by 78 K (16%; +58 K) in 18 lowest reported temperatures of growth, against 47 K for guessing, and by 267 K (50%; +255 K) in 8 of decomposition, or 126 K (24%; +37 K) with graphite, against 86 K. Temperatures outside 50 to 650 °C count as those ends, and without graphite 9 of the 15 precursors didn't decompose below 650 °C. Most of the processes that grew the metal burn the ligands of Ru, Rh or Ir, and none confirms the model's growth from a chloride, or of a silicide or an aluminide. The model also missed our pass mark on published processes for Co, Cu, Ni, Pt, W and four nitrides, with no silicide or aluminide among them. They were listed beforehand, but the model was then changed after runs on closely related cycles, and a few weren't calculated. In rev-vdW-DF2 it grew the metal in 13 of 15 that did (7 if every adsorbate crowds every other, and 4 in RPBE), though two of those were only a Cu precursor's own decomposition. The count stayed at 13 until more of nitrogen's steps were added, which made it 14, but that came after these results had been seen, so the gain is no test. It grew the metal in just 2 of 12 more that had been set aside as poorer tests. It grew a conducting nitride in 2 of 10 that did, and only from 450 °C. Of 28 that gave an oxide, another nitride or nothing, it wrongly grew the conductor in 11 (4 with that crowding), and nothing in 14. With O₂ or O₃ as the only co-reactant, all 12 processes of Co, Cu, Ni and W really gave oxides, but it gave the metal in 7. It was off by a mean 122 K (23% of the absolute temperature; +89 K with its sign) in 11 lowest reported temperatures of growth, most of all on the nitrides, against 79 K for guessing their median. In 11 temperatures of decomposition, many only bounds and none on Cu or Ni, it was off by 264 K (51%; +264 K), or 135 K (26%; +84 K) with graphite, against 66 K. Those figures count as 650 °C the 2 that didn't grow below that, and the 7 that didn't decompose (1 with graphite)."], "members": [{"member": "Ir(100)", "note": "With shared crowding, 0 K. The precursor's own deposition leaves 25 K of rev-vdW-DF2's window if its carbon can also become graphite with no barrier. At 275 °C rev-vdW-DF2 favours solid C after Ir(acac)(CO)2, by 1.15 eV an atom. The model keeps such atoms on top, for another dose to remove, so a real film may be less pure, or that solid. The precursor's carbon has no sink in the model's main runs, so any that stays shuts the face, and limits the growth by assumption. A lack of deposition by the precursor alone, or a window's upper end, is therefore no sign that it's stable. In the other limit, if its carbon can also become graphite with no barrier, which may be too easy, the precursor alone first goes on depositing at 175 °C in rev-vdW-DF2. Only bare C atoms and chains become graphite, so any other fragments can jam the face, and delay that by over 100 K.", "rev-vdW-DF2": 275.0, "r²SCAN+rVV10": 325.0, "optB88-vdW": 250.0, "RPBE": 225.0}, {"member": "Ir(111)", "note": "With shared crowding, 0 K. The precursor's own deposition leaves 0 K of rev-vdW-DF2's window if its carbon can also become graphite with no barrier. At 275 °C rev-vdW-DF2 favours solid C after Ir(acac)(CO)2, by 1.16 eV an atom. The model keeps such atoms on top, for another dose to remove, so a real film may be less pure, or that solid. The precursor's carbon has no sink in the model's main runs, so any that stays shuts the face, and limits the growth by assumption. A lack of deposition by the precursor alone, or a window's upper end, is therefore no sign that it's stable. In the other limit, if its carbon can also become graphite with no barrier, which may be too easy, the precursor alone first goes on depositing at 175 °C in rev-vdW-DF2. Only bare C atoms and chains become graphite, so any other fragments can jam the face, and delay that by over 100 K.", "optB88-vdW": 125.0, "RPBE": 0.0}, {"member": "Ir(211)", "note": "With shared crowding, 0 K. The precursor's own deposition leaves 0 K of rev-vdW-DF2's window if its carbon can also become graphite with no barrier. At 300 °C rev-vdW-DF2 favours solid C after Ir(acac)(CO)2, by 1.12 eV an atom. The model keeps such atoms on top, for another dose to remove, so a real film may be less pure, or that solid. In the model all sites are alike, and each fragment and top has the best place that was found, so on this face every site can act as the step's edge, and the terraces have no paths of their own. As the precursor lands, a ligand already lets go of much of its hold on the metal, so its binding includes that, and its first barriers aren't those of the whole molecule. Whether a search finds such a form is partly chance, and can make similar precursors' binding differ by over 2 eV. The precursor's carbon has no sink in the model's main runs, so any that stays shuts the face, and limits the growth by assumption. A lack of deposition by the precursor alone, or a window's upper end, is therefore no sign that it's stable. In the other limit, if its carbon can also become graphite with no barrier, which may be too easy, the precursor alone first goes on depositing at 200 °C in rev-vdW-DF2. Only bare C atoms and chains become graphite, so any other fragments can jam the face, and delay that by over 100 K.", "rev-vdW-DF2": 225.0, "r²SCAN+rVV10": 175.0, "RPBE": 125.0}]}]}